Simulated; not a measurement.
{"property": "binding of a point defect to a dislocation", "host": "Ta", "host_structure": "bcc", "dislocation": "1/2⟨111⟩ screw dislocation", "burgers_vector": "1/2⟨111⟩, 2.84 Å long", "line": "⟨111⟩", "defect": "Si in place of Ta", "series": ["Substitutes for Ta, and its vacancy, at the 1/2⟨111⟩ screw dislocation in Ta, by defect", "Si in place of Ta at the dislocations of Ta, by dislocation", "Substitutional Si at the 1/2⟨111⟩ screw dislocation in bcc elements, by host"], "definition": "The defect's energy in the perfect crystal less that at its best place found at the core, each over the same cell without it, so that a positive value means attraction. The defect is defined by the atoms added and removed, and may take any shape.", "cell": "A periodic cell of 405 atoms, 8.5 Å long along the line, has two straight dislocations of opposite sign. Each lies 20 Å from the nearest other, and the cell was strained to cancel its mean normal stresses across the line, which leaves shear stresses of up to 0.2 GPa. One dislocation takes the defect.", "method": "Plane-wave PAW DFT in our DFT code, at 0 K, with no vibrations or spin–orbit coupling. Every run has a cutoff of 330 eV (the middle of its fade, and below the program's default for many elements), with our DFT code's larger frozen core for Ta, and Gaussian smearing of 0.25 eV. PBEsol relaxed the structures, at its own lattice. The values in r²SCAN and RPBE are single points on those, scaled to each one's own volume. Each supercell's energy follows our DFT code's search for lower electronic states, magnetic ones included. The reference is a perfect supercell of 216 atoms with the same length along the line. Forces are under 0.02 eV/Å, with the atoms over 11 Å across the line from the defect held, on a 1×1×2 k-mesh that is shifted by a quarter step. Half-shifted meshes of 2×2×7 and 3×3×7 in the two cells, run from the same moments with no new search, change PBEsol's binding by -0.03 eV, which is added to each method's value. They also decide between places within 0.08 eV.", "search": "At the core the learned potential PET-MAD made 29 relaxations, from unlike sites and from random leaps. DFT relaxed 5 structures: the lowest of those and some sites picked for their strain or bonding. The perfect crystal was searched likewise, with 1 in DFT.", "known_errors": "This kind of calculation narrowly missed its check against measurements. r²SCAN gave 9 of 13 bindings within a factor of 1.5 (median error 18%), while H in Al, N in Fe, O in Ta and Ag in Al were 36 to 70% too weak. Differences between like cases had 13 of 16 signs right, but a median error of 53%, where 50% was allowed. That covers only the hosts Al, Fe, Ni, Cu, Ag, Ta and W. In a test with embedded-atom potentials, this cell bound a vacancy 1% more strongly in W and 7% more strongly in Fe than a cell over twice as wide. In 5 DFT repeats, a line at least half as long again changed the binding by 0.015 eV (3%) on average. In 11 random cases, a search twice as wide and from another seed changed none by over 0.03 eV (3%). On nine bindings in Al, Cu, Mo and W, eight of them in smaller cells, r²SCAN in VASP differed by 0.012 eV (2%) on average, and by at most 0.035 eV (9%). On 27 in Al, Nb and Ta it differed by 0.029 eV (4%) on average, and most for Fe, whose moments differed too: by 0.12 eV (14%) in Ta, and by 0.23 eV in Nb, where our DFT code found no binding. In 58 tests of r²SCAN, PBEsol and RPBE on small cells, these settings gave forces within 0.5% of those at 600 eV with the default cores.", "binding_energy_eV": {"PBEsol": 0.5, "r²SCAN": 0.52, "RPBE": 0.51}, "agreement": "All find attraction. They span 0.02 eV, or 4% of their mean size.", "by_place": {"about": "PBEsol's binding at each unlike place that it relaxed, on the relaxations' mesh, plus the finer meshes' change of the best place's binding. So the other rows can be 0.1 eV off.", "columns": ["x from the core's middle (Å)", "y", "the clean site's volume (% over the crystal's)", "nearest atoms", "binding (eV)"], "rows": [[2.7, 1.5, 0.6, "12 Ta at 2.70–3.23 Å", 0.5], [-0.4, 1.5, 2.5, "12 Ta at 2.69–3.25 Å", 0.44], [-1.6, -1.1, 2.4, "12 Ta at 2.69–3.25 Å", 0.38], [-1.5, -5.7, -0.3, "13 Ta at 2.74–3.39 Å", 0.04], [-9.5, -10.2, 0.1, "14 Ta at 2.81–3.32 Å", -0.03, "between the dislocations"]]}, "structures_in_PBEsol": {"about": "Of the main states. Atoms are given in Å from the guest, with z along the line, and at the core y normal to {110}. The crystal's nearest neighbours are 2.84 Å apart. A Löwdin charge depends on its basis, and suits only a comparison of the two places.", "clean_core": {"atoms_unlike_the_crystal's_by_common_neighbour_analysis_in_2.84_ang_of_line": {"other": 3}}, "at_the_core": {"ang_from_the_core's_middle": 3.1, "clean_site's_Voronoi_volume_percent_over_the_crystal's": 0.6, "nearest_atoms": "12 Ta at 2.70–3.23 Å", "ang_off_its_site": 0.15, "host_atoms_that_moved_over_0.3_bonds": 0, "Lowdin_charge_e": -0.31, "moment_added_to_the_cell_muB": 0.0, "atoms": ["Si 0.00 0.00 0.00", "Ta 2.56 -0.07 0.86", "Ta 1.22 2.26 -0.83", "Ta -0.18 -0.12 -2.76", "Ta -0.20 -0.07 2.76", "Ta -1.46 -2.35 0.36", "Ta -2.77 -0.06 -0.33", "Ta 1.11 -2.39 -1.32", "Ta -1.51 2.17 1.33", "Ta 1.13 -2.35 1.52", "Ta -1.47 2.17 -1.51", "Ta 2.51 -0.08 -1.98", "Ta 1.19 2.23 2.01", "Ta -1.59 -2.53 -2.51", "Ta -2.99 -0.09 2.54"]}, "in_the_perfect_crystal": {"nearest_atoms": "14 Ta at 2.82–3.28 Å", "ang_off_its_site": 0.0, "host_atoms_that_moved_over_0.3_bonds": 0, "Lowdin_charge_e": -0.32, "moment_added_to_the_cell_muB": 0.0, "atoms": ["Si 0.00 0.00 0.00", "Ta 0.00 0.00 2.82", "Ta 0.00 0.00 -2.82", "Ta -1.33 2.30 0.94", "Ta 1.34 -2.30 -0.95", "Ta -2.66 0.01 -0.95", "Ta 2.66 0.00 0.94", "Ta -1.34 -2.31 0.95", "Ta 1.34 2.31 -0.95", "Ta -1.33 -2.30 -1.89", "Ta 1.33 2.31 1.88", "Ta 1.33 -2.31 1.89", "Ta -2.67 0.00 1.89", "Ta -1.33 2.31 -1.89", "Ta 2.67 0.00 -1.90"]}}, "run_times": ["PBEsol relaxation of the host alone in the dipole's cell, with a search for lower electronic states, in our DFT code (405 atoms): 93 s on one H100.", "a search of a defect's sites and shapes, with the learned potential PET-MAD, 2 runs (216 to 405 atoms): 90 to 91 s each on 16 vCPUs (AMD EPYC, Intel Xeon).", "PBEsol relaxation of the defect in the dipole's cell, with a search for lower electronic states, in our DFT code, 5 runs (405 atoms): 80 to 95 s each on one H100.", "PBEsol single point of the host alone in the dipole's cell, on a finer mesh, in our DFT code (405 atoms): 29 s on one H200.", "PBEsol single point of the defect in the dipole's cell, on a finer mesh, in our DFT code, 2 runs (405 atoms): 27 to 28 s each on one H100.", "r²SCAN single point of the defect in the dipole's cell, with a search for lower electronic states, in our DFT code (405 atoms): 128 s on one H100.", "r²SCAN single point of the host alone in the dipole's cell, with a search for lower electronic states, in our DFT code (405 atoms): 117 s on one H200.", "RPBE single point of the defect in the dipole's cell, with a search for lower electronic states, in our DFT code (405 atoms): 68 s on one H100.", "RPBE single point of the host alone in the dipole's cell, with a search for lower electronic states, in our DFT code (405 atoms): 63 s on one H200.", "PBEsol relaxation of the host alone in the perfect supercell, with a search for lower electronic states, in our DFT code (216 atoms): 680 s on 16 vCPUs (AMD EPYC).", "PBEsol relaxation of the defect in the perfect supercell, with a search for lower electronic states, in our DFT code (216 atoms): 29 s on one H100.", "PBEsol single point of the host alone in the perfect supercell, on a finer mesh, in our DFT code (216 atoms): 20 s on one H200.", "PBEsol single point of the defect in the perfect supercell, on a finer mesh, in our DFT code (216 atoms): 19 s on one H100.", "r²SCAN single point of the defect in the perfect supercell, with a search for lower electronic states, in our DFT code (216 atoms): 43 s on one H100.", "r²SCAN single point of the host alone in the perfect supercell, with a search for lower electronic states, in our DFT code (216 atoms): 1,587 s on 16 vCPUs (AMD EPYC).", "RPBE single point of the defect in the perfect supercell, with a search for lower electronic states, in our DFT code (216 atoms): 24 s on one H100.", "RPBE single point of the host alone in the perfect supercell, with a search for lower electronic states, in our DFT code (216 atoms): 688 s on 16 vCPUs (AMD EPYC)."]}